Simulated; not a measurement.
{"material": "I4₁/amd TaBO₄(100) on Fm-3m ZrO₂(111)", "family": "junctions of semiconductors and insulators", "design": {"substrate": "ZrO2 Fm-3m", "film": "TaBO4", "fit": 1}, "method": "One abrupt interface between two stoichiometric slabs in vacuum, at 0 K, with the film strained to the substrate. Indices are on the axes of each space group's standard setting. Each crystal was relaxed beforehand in r²SCAN+rVV10 in VASP. The learned potential PET-MAD ranked its faces and endings, and with D3 chose the arrangement, and but for magnetic metals and some other magnets set the film's thinning and inner displacements and each slab's far face, which DFT holds as they are. r²SCAN+rVV10 in our DFT code (PAW, 480 eV, dipole correction) relaxed up to 6 Å on each side of the interface, and the same atoms of each slab alone, for up to three pairs of endings. The values are those of the pair with the highest work of separation less the cost of its two cuts, which is the potential's less what the bare slabs gain in DFT. Band edges are those of the unstrained bulk crystals in HSE06, plus any spin–orbit shift from r²SCAN in VASP, lined up by the atoms' potentials in each slab's middle, and followed to the interface along any field there.", "check_against_measurements": {"summary": "The valence offsets were compared with published measurements on 103 pairs, whatever face was measured, and the conduction offsets on 40, many of them derived from measured gaps. They were 0.91 and 0.93 eV off (root mean square). Half of the valence offsets were within 0.38 eV, but 19 missed by over 1 eV, and the worst by 3.9 eV. Sorted afterwards, those with a face that is said to be made neutral by a partly filled plane, or with a warning of a field, did no better than predicting no change, and those with a gap of over 6 eV were about 1.2 eV off. The work and the dipole are unchecked. About a fifth of the library was added after this comparison: most of its magnets, ordered alloys and semimetals, every crystal of over 24 atoms, and those with Pr, Nd or a noble gas.", "properties": {"valence offset": {"bar": "missed, with a mean error in a change of 0.92 eV, against a bar of 0.35 and 1.76 for predicting no change", "least_change_taken_as_resolved": "0.95 eV"}, "conduction offset": {"bar": "missed, with a mean error in a change of 0.70 eV, against a bar of 0.35 and 1.42 for predicting no change", "least_change_taken_as_resolved": "0.95 eV"}}}, "known_limit": "Our DFT code often warns that a k-mesh, which is shifted off Γ, lacks the crystal's symmetry. For 107 bulk crystals with that warning, the HSE06 gaps were within 0.1 eV of VASP's. Its effect on the slabs is untested.", "warnings": ["Nothing tests how far the two crystals would react in time, or whether this interface could be grown. Other faces, endings or oxygen contents can give very different values."], "caution": "Some of these results are doubtful; see the notes after them.", "substrate": {"formula": "ZrO2", "space_group": "Fm-3m", "lattice_lengths_A": [5.081, 5.081, 5.081], "face": "(111)", "cells_in_the_ending": 1, "outer_planes_before_relaxing": "O, Zr at 0.7 Å, O at 1.5 Å, O at 2.9 Å", "on_the_relaxed_bare_face": "each element's outermost atom lies at a depth of 0.0 Å for O and 0.8 Å for Zr", "hse06_gap_eV": 5.0, "r2scan_rvv10_gap_without_spin_orbit_coupling_eV": 3.89, "spin_orbit_coupling_included": true, "bare_ionisation_energy_eV": 7.88, "bare_electron_affinity_eV": 2.88}, "film": {"formula": "TaBO4", "space_group": "I4_1/amd", "lattice_lengths_A": [6.203, 6.203, 5.486], "face": "(100)", "cells_in_the_ending": 1, "outer_planes_before_relaxing": "O₂, Ta₂B₂O₄ at 1.1 Å, O₂ at 2.2 Å", "on_the_relaxed_bare_face": "each element's outermost atom lies at a depth of 0.0 Å for O, 1.0 Å for B and 1.1 Å for Ta", "note": "The lattice lengths are the unstrained crystal's, and the bare levels the strained film's.", "hse06_gap_eV": 5.29, "r2scan_rvv10_gap_without_spin_orbit_coupling_eV": 4.11, "spin_orbit_coupling_included": true, "bare_ionisation_energy_eV": 9.06, "bare_electron_affinity_eV": 3.77}, "fit": "2 cells of TaBO₄(100) on 6 of ZrO₂(111), with [010] along [1-21], in 67.1 Å² and 270 atoms; the film is strained by +0.3% and −1.8% in the plane and +0.7% along its normal", "values": {"valence_offset_eV": 0.21, "conduction_offset_eV": 0.5, "work_of_separation_J_per_m2": 1.34, "shortest_distance_across_A": 1.87, "interface_dipole_eV": 1.39, "alignment": "staggered (type II), with the lower conduction edge in ZrO₂ and the higher valence edge in TaBO₄"}, "standard_errors": {}, "definitions": {"valence_offset_eV": "The film's valence edge less the substrate's.", "conduction_offset_eV": "The film's conduction edge less the substrate's.", "work_of_separation_J_per_m2": "The energy to part the interface into two relaxed slabs, with the film still strained.", "shortest_distance_across_A": "The shortest distance between an atom of the substrate and one of the film.", "interface_dipole_eV": "How far joining raises the film's levels against the substrate's, from where a common vacuum level puts them."}, "search": ["the learned potential PET-MAD, with D3's dispersion, relaxed 32 placings, and has a work of separation of 1.36 J/m² for this one", "ZrO₂ ends, before relaxing and in one cell of its face, in O, Zr at 0.7 Å, O at 1.5 Å, O at 2.9 Å", "TaBO₄ ends, before relaxing and in one cell of its face, in O₂, Ta₂B₂O₄ at 1.1 Å, O₂ at 2.2 Å"], "other_endings": [], "bonding": "shortest distance across 1.87 Å (Ta–O, the film's atom first); contacts within 1.17 times their covalent radii and 0.7 Å of both atoms' shortest: Ta–O 4.5 per nm² at 1.87–2.23 Å, O–Zr 6.0 per nm² at 2.11–2.25 Å, Ta–Zr 1.5 per nm² at 3.97 Å", "structure": {"cell_A": [[0.0, 6.223, 0.0], [-10.778, 0.0, 0.0], [0.0, 0.0, 51.84]], "symbols": "O Zr O O Zr O O Zr O O Zr O O Zr O O Zr O O Zr O O Zr O O Zr O O Zr O O Zr O O Zr O O Zr O O Zr O O Zr O O Zr O O Zr O O Zr O O Zr O O Zr O O Zr O O Zr O O Zr O O Zr O O Zr O O Zr O O Zr O O Zr O O Zr O O Zr O O Zr O O Zr O O Zr O O Zr O O Zr O O Zr O O Zr O O Zr O O Zr O O Zr O O Zr O O Zr O O O Ta Ta B B O O O O O O O O Ta Ta B B O O O O O O O O Ta Ta B B O O O O O O O O Ta Ta B B O O O O O O O O Ta Ta B B O O O O O O O O Ta Ta B B O O O O O O O O Ta Ta B B O O O O O O O O Ta Ta B B O O O O O O O O Ta Ta B B O O O O O O O O Ta Ta B B O O O O O O O O Ta Ta B B O O O O O O O O Ta Ta B B O O O O O O", "substrate_atoms": 126, "positions_from_the_learned_potential_A": [[-7.18, 2.07, 6.68], [-7.19, 6.21, 7.47], [-5.39, 1.04, 8.21], [-7.18, 6.22, 9.62], [-5.39, 1.03, 10.37], [-7.18, 2.07, 11.09], [-5.39, 1.04, 12.56], [-7.19, 2.07, 13.3], [-7.19, 0.0, 14.03], [-7.19, 2.07, 15.5], [-7.19, 0.0, 16.23], [-5.39, 1.04, 16.96], [-7.19, 0.0, 18.43], [-5.39, 1.04, 19.16], [-7.19, 2.07, 19.9], [-5.39, 1.02, 21.3], [-7.12, 2.0, 22.16], [-7.0, 0.01, 22.89], [-7.52, 2.01, 24.39], [-7.18, 0.05, 25.17], [-5.34, 1.13, 25.14], [-8.98, 5.19, 6.68], [-8.98, 3.1, 7.47], [-7.18, 4.15, 8.21], [-8.98, 3.11, 9.62], [-7.19, 4.15, 10.37], [-8.98, 5.18, 11.09], [-7.19, 4.15, 12.56], [-8.98, 5.19, 13.3], [-8.98, 3.11, 14.03], [-8.98, 5.19, 15.5], [-8.98, 3.11, 16.23], [-7.19, 4.15, 16.96], [-8.98, 3.11, 18.43], [-7.19, 4.15, 19.16], [-8.98, 5.19, 19.9], [-7.12, 4.16, 21.43], [-8.92, 5.22, 22.03], [-9.02, 3.18, 22.7], [-9.03, 5.49, 24.08], [-9.0, 3.47, 24.7], [-7.31, 4.25, 25.51], [-3.59, 2.07, 6.68], [-3.59, 6.21, 7.47], [-1.79, 1.04, 8.21], [-3.59, 6.22, 9.62], [-1.8, 1.03, 10.37], [-3.59, 2.07, 11.09], [-1.8, 1.04, 12.56], [-3.59, 2.07, 13.3], [-3.59, 0.0, 14.03], [-3.59, 2.07, 15.5], [-3.59, 0.0, 16.23], [-1.8, 1.04, 16.96], [-3.59, 0.0, 18.43], [-1.8, 1.04, 19.16], [-3.59, 2.07, 19.9], [-1.79, 1.05, 21.28], [-3.58, 2.07, 21.93], [-3.56, 0.14, 22.78], [-3.74, 3.08, 26.3], [-3.63, 0.09, 24.91], [-1.99, 1.27, 25.07], [-5.39, 5.19, 6.68], [-5.39, 3.1, 7.47], [-3.59, 4.15, 8.21], [-5.39, 3.11, 9.62], [-3.6, 4.15, 10.37], [-5.39, 5.18, 11.09], [-3.59, 4.15, 12.56], [-5.39, 5.19, 13.3], [-5.39, 3.11, 14.03], [-5.39, 5.19, 15.5], [-5.39, 3.11, 16.23], [-3.59, 4.15, 16.96], [-5.39, 3.11, 18.43], [-3.59, 4.15, 19.16], [-5.39, 5.19, 19.9], [-3.6, 4.15, 21.4], [-5.36, 5.16, 22.14], [-5.33, 2.89, 22.96], [-5.15, 4.95, 24.31], [-5.6, 3.14, 25.23], [-3.48, 5.7, 26.68], [-10.77, 2.07, 6.68], [-0.0, 6.21, 7.47], [-8.98, 1.04, 8.21], [-10.78, 6.22, 9.62], [-8.99, 1.03, 10.37], [-10.78, 2.07, 11.09], [-8.98, 1.04, 12.56], [0.0, 2.07, 13.3], [-0.0, 0.0, 14.03], [0.0, 2.07, 15.5], [-0.0, 0.0, 16.23], [-8.98, 1.04, 16.96], [-0.0, 0.0, 18.43], [-8.98, 1.04, 19.16], [0.0, 2.07, 19.9], [-9.0, 1.0, 21.45], [-0.1, 2.02, 22.15], [-0.29, 0.1, 22.98], [-10.51, 2.05, 24.57], [-0.17, 0.06, 25.2], [-8.93, 0.25, 26.41], [-1.79, 5.19, 6.68], [-1.8, 3.1, 7.47], [-10.78, 4.15, 8.21], [-1.8, 3.11, 9.62], [-0.0, 4.15, 10.37], [-1.8, 5.18, 11.09], [-0.0, 4.15, 12.56], [-1.8, 5.19, 13.3], [-1.8, 3.11, 14.03], [-1.8, 5.19, 15.5], [-1.8, 3.11, 16.23], [-0.0, 4.15, 16.96], [-1.8, 3.11, 18.43], [0.0, 4.15, 19.16], [-1.8, 5.19, 19.9], [-0.04, 4.23, 21.41], [-1.78, 5.13, 22.16], [-1.83, 3.01, 22.92], [-1.95, 4.98, 24.46], [-1.56, 3.19, 25.44], [-10.59, 4.3, 25.66], [-8.69, 6.09, 45.16], [-9.48, 2.98, 45.16], [-5.64, 2.98, 44.01], [-7.14, 6.09, 44.01], [-4.34, 6.09, 44.19], [-8.44, 2.98, 44.19], [-5.34, 5.0, 44.2], [-7.44, 4.07, 44.2], [-5.35, 0.96, 44.2], [-7.44, 1.89, 44.2], [-9.3, 2.98, 42.91], [-8.87, 6.09, 42.92], [-6.11, 2.98, 42.05], [-6.67, 6.09, 42.05], [-8.42, 6.09, 40.93], [-4.36, 2.98, 40.93], [-7.06, 2.98, 40.93], [-5.72, 6.09, 40.93], [-8.0, 1.87, 40.92], [-4.79, 0.99, 40.92], [-8.0, 4.1, 40.92], [-4.79, 4.98, 40.92], [-6.66, 6.09, 39.81], [-6.13, 2.98, 39.81], [-8.83, 6.1, 38.93], [-9.35, 2.98, 38.93], [-5.72, 2.98, 37.81], [-7.07, 6.09, 37.81], [-4.37, 6.09, 37.81], [-8.41, 2.98, 37.81], [-5.3, 4.98, 37.81], [-7.48, 4.1, 37.81], [-5.31, 0.99, 37.81], [-7.48, 1.86, 37.81], [-9.35, 2.98, 36.69], [-8.83, 6.09, 36.69], [-6.13, 2.98, 35.81], [-6.65, 6.09, 35.81], [-8.41, 6.09, 34.69], [-4.37, 2.98, 34.69], [-7.07, 2.98, 34.69], [-5.72, 6.09, 34.69], [-8.0, 1.87, 34.69], [-4.79, 0.99, 34.69], [-8.0, 4.1, 34.69], [-4.79, 4.97, 34.69], [-6.66, 6.09, 33.57], [-6.13, 2.98, 33.57], [-8.83, 6.1, 32.68], [-9.35, 2.98, 32.68], [-5.7, 2.98, 31.52], [-7.07, 6.1, 31.53], [-4.37, 6.09, 31.55], [-8.38, 2.99, 31.6], [-5.32, 4.98, 31.54], [-7.46, 4.09, 31.57], [-5.32, 0.98, 31.55], [-7.47, 1.87, 31.57], [-9.33, 3.01, 30.48], [-8.8, 6.08, 30.44], [-6.14, 2.98, 29.52], [-6.69, 6.14, 29.51], [-8.39, 6.13, 28.32], [-4.34, 2.98, 28.36], [-7.03, 3.0, 28.37], [-5.7, 6.09, 28.42], [-8.04, 1.94, 28.34], [-4.74, 0.97, 28.43], [-8.02, 4.1, 28.29], [-4.8, 4.94, 28.55], [-6.61, 6.13, 27.27], [-6.07, 2.94, 27.29], [-3.3, 6.09, 45.16], [-4.1, 2.98, 45.16], [-0.25, 2.98, 44.01], [-1.75, 6.09, 44.01], [-9.73, 6.09, 44.19], [-3.05, 2.98, 44.19], [-10.73, 5.0, 44.2], [-2.05, 4.07, 44.2], [-10.73, 0.96, 44.2], [-2.05, 1.89, 44.2], [-3.91, 2.98, 42.91], [-3.48, 6.09, 42.92], [-0.72, 2.98, 42.05], [-1.28, 6.09, 42.05], [-3.03, 6.09, 40.93], [-9.75, 2.98, 40.93], [-1.67, 2.98, 40.93], [-0.33, 6.09, 40.93], [-2.61, 1.87, 40.92], [-10.18, 0.99, 40.92], [-2.61, 4.1, 40.92], [-10.17, 4.98, 40.92], [-1.27, 6.09, 39.81], [-0.74, 2.98, 39.81], [-3.44, 6.1, 38.93], [-3.96, 2.98, 38.93], [-0.33, 2.98, 37.81], [-1.68, 6.09, 37.81], [-9.76, 6.09, 37.81], [-3.03, 2.98, 37.81], [-10.69, 4.98, 37.81], [-2.09, 4.1, 37.81], [-10.7, 0.99, 37.81], [-2.09, 1.86, 37.81], [-3.96, 2.98, 36.69], [-3.44, 6.09, 36.69], [-0.74, 2.98, 35.81], [-1.26, 6.09, 35.81], [-3.02, 6.09, 34.69], [-9.76, 2.98, 34.69], [-1.68, 2.98, 34.69], [-0.33, 6.09, 34.69], [-2.61, 1.87, 34.69], [-10.17, 0.99, 34.69], [-2.61, 4.1, 34.69], [-10.17, 4.97, 34.69], [-1.27, 6.09, 33.57], [-0.74, 2.98, 33.57], [-3.44, 6.1, 32.68], [-3.96, 2.98, 32.68], [-0.34, 2.98, 31.61], [-1.68, 6.09, 31.55], [-9.75, 6.09, 31.55], [-3.03, 2.97, 31.56], [-10.7, 4.98, 31.57], [-2.09, 4.09, 31.58], [-10.69, 0.99, 31.55], [-2.08, 1.87, 31.58], [-3.96, 2.97, 30.44], [-3.41, 6.09, 30.47], [-0.74, 2.97, 29.64], [-1.24, 6.07, 29.56], [-2.97, 6.06, 28.43], [-9.77, 3.0, 28.6], [-1.66, 2.93, 28.51], [-0.3, 6.11, 28.44], [-2.6, 1.84, 28.47], [-10.13, 1.01, 28.56], [-2.57, 4.05, 28.5], [-10.13, 4.98, 28.44], [-1.09, 6.16, 27.27], [-0.71, 2.89, 27.4]], "relaxed_positions_A": [[-7.18, 2.07, 6.68], [-7.19, 6.21, 7.47], [-5.39, 1.04, 8.21], [-7.18, 6.22, 9.62], [-5.39, 1.03, 10.37], [-7.18, 2.07, 11.09], [-5.39, 1.04, 12.56], [-7.19, 2.07, 13.3], [-7.19, 0.0, 14.03], [-7.19, 2.07, 15.5], [-7.19, 0.0, 16.23], [-5.39, 1.04, 16.96], [-7.19, 0.0, 18.43], [-5.39, 1.04, 19.16], [-7.19, 2.07, 19.9], [-5.39, 1.01, 21.29], [-7.13, 2.0, 22.19], [-7.01, -0.0, 22.9], [-7.53, 2.0, 24.38], [-7.19, 0.05, 25.19], [-5.35, 1.12, 25.14], [-8.98, 5.19, 6.68], [-8.98, 3.1, 7.47], [-7.18, 4.15, 8.21], [-8.98, 3.11, 9.62], [-7.19, 4.15, 10.37], [-8.98, 5.18, 11.09], [-7.19, 4.15, 12.56], [-8.98, 5.19, 13.3], [-8.98, 3.11, 14.03], [-8.98, 5.19, 15.5], [-8.98, 3.11, 16.23], [-7.19, 4.15, 16.96], [-8.98, 3.11, 18.43], [-7.19, 4.15, 19.16], [-8.98, 5.19, 19.9], [-7.12, 4.16, 21.42], [-8.92, 5.22, 22.04], [-9.01, 3.19, 22.7], [-9.04, 5.48, 24.09], [-9.0, 3.47, 24.72], [-7.3, 4.24, 25.49], [-3.59, 2.07, 6.68], [-3.59, 6.21, 7.47], [-1.79, 1.04, 8.21], [-3.59, 6.22, 9.62], [-1.8, 1.03, 10.37], [-3.59, 2.07, 11.09], [-1.8, 1.04, 12.56], [-3.59, 2.07, 13.3], [-3.59, 0.0, 14.03], [-3.59, 2.07, 15.5], [-3.59, 0.0, 16.23], [-1.8, 1.04, 16.96], [-3.59, 0.0, 18.43], [-1.8, 1.04, 19.16], [-3.59, 2.07, 19.9], [-1.79, 1.06, 21.28], [-3.57, 2.07, 21.94], [-3.56, 0.14, 22.78], [-3.71, 3.08, 26.26], [-3.64, 0.09, 24.92], [-1.98, 1.26, 25.07], [-5.39, 5.19, 6.68], [-5.39, 3.1, 7.47], [-3.59, 4.15, 8.21], [-5.39, 3.11, 9.62], [-3.6, 4.15, 10.37], [-5.39, 5.18, 11.09], [-3.59, 4.15, 12.56], [-5.39, 5.19, 13.3], [-5.39, 3.11, 14.03], [-5.39, 5.19, 15.5], [-5.39, 3.11, 16.23], [-3.59, 4.15, 16.96], [-5.39, 3.11, 18.43], [-3.59, 4.15, 19.16], [-5.39, 5.19, 19.9], [-3.6, 4.15, 21.4], [-5.36, 5.17, 22.15], [-5.32, 2.88, 22.97], [-5.11, 4.94, 24.29], [-5.58, 3.14, 25.24], [-3.48, 5.7, 26.68], [-10.77, 2.07, 6.68], [-0.0, 6.21, 7.47], [-8.98, 1.04, 8.21], [-10.78, 6.22, 9.62], [-8.99, 1.03, 10.37], [-10.78, 2.07, 11.09], [-8.98, 1.04, 12.56], [0.0, 2.07, 13.3], [0.0, 0.0, 14.03], [0.0, 2.07, 15.5], [0.0, 0.0, 16.23], [-8.98, 1.04, 16.96], [0.0, 0.0, 18.43], [-8.98, 1.04, 19.16], [0.0, 2.07, 19.9], [-9.0, 1.0, 21.44], [-0.09, 2.02, 22.18], [-0.27, 0.09, 22.97], [-10.5, 2.04, 24.53], [-0.17, 0.06, 25.22], [-8.94, 0.26, 26.4], [-1.79, 5.19, 6.68], [-1.8, 3.1, 7.47], [-10.78, 4.15, 8.21], [-1.8, 3.11, 9.62], [-0.0, 4.15, 10.37], [-1.8, 5.18, 11.09], [0.0, 4.15, 12.56], [-1.8, 5.19, 13.3], [-1.8, 3.11, 14.03], [-1.8, 5.19, 15.5], [-1.8, 3.11, 16.23], [0.0, 4.15, 16.96], [-1.8, 3.11, 18.43], [0.0, 4.15, 19.16], [-1.8, 5.19, 19.9], [-0.05, 4.21, 21.41], [-1.78, 5.13, 22.18], [-1.84, 3.0, 22.94], [-1.95, 4.99, 24.44], [-1.6, 3.19, 25.44], [-10.6, 4.29, 25.65], [-8.7, 6.09, 45.16], [-9.49, 2.98, 45.16], [-5.65, 2.98, 44.01], [-7.15, 6.09, 44.01], [-4.35, 6.09, 44.18], [-8.45, 2.98, 44.18], [-5.35, 5.0, 44.19], [-7.44, 4.07, 44.2], [-5.35, 0.96, 44.19], [-7.44, 1.89, 44.2], [-9.31, 2.98, 42.91], [-8.87, 6.09, 42.91], [-6.12, 2.98, 42.05], [-6.68, 6.09, 42.05], [-8.43, 6.09, 40.93], [-4.37, 2.98, 40.93], [-7.07, 2.98, 40.92], [-5.73, 6.09, 40.92], [-8.0, 1.87, 40.92], [-4.79, 0.98, 40.92], [-8.01, 4.1, 40.92], [-4.79, 4.98, 40.92], [-6.66, 6.09, 39.81], [-6.14, 2.98, 39.81], [-8.83, 6.1, 38.93], [-9.35, 2.98, 38.93], [-5.72, 2.98, 37.81], [-7.07, 6.09, 37.81], [-4.38, 6.09, 37.81], [-8.42, 2.98, 37.81], [-5.31, 4.98, 37.81], [-7.49, 4.1, 37.81], [-5.31, 0.99, 37.81], [-7.49, 1.86, 37.81], [-9.36, 2.98, 36.69], [-8.83, 6.09, 36.69], [-6.14, 2.98, 35.81], [-6.66, 6.09, 35.8], [-8.42, 6.09, 34.68], [-4.38, 2.98, 34.68], [-7.07, 2.98, 34.68], [-5.73, 6.09, 34.68], [-8.01, 1.86, 34.68], [-4.79, 0.99, 34.68], [-8.01, 4.1, 34.68], [-4.79, 4.97, 34.68], [-6.66, 6.09, 33.56], [-6.14, 2.98, 33.56], [-8.83, 6.1, 32.68], [-9.35, 2.98, 32.68], [-5.72, 2.98, 31.54], [-7.08, 6.1, 31.55], [-4.37, 6.09, 31.55], [-8.39, 2.99, 31.6], [-5.32, 4.98, 31.54], [-7.47, 4.1, 31.57], [-5.32, 0.98, 31.55], [-7.48, 1.87, 31.56], [-9.34, 3.01, 30.46], [-8.81, 6.09, 30.43], [-6.15, 2.98, 29.52], [-6.69, 6.14, 29.52], [-8.39, 6.13, 28.34], [-4.35, 2.98, 28.39], [-7.03, 3.0, 28.36], [-5.71, 6.09, 28.42], [-8.04, 1.94, 28.33], [-4.74, 0.97, 28.44], [-8.03, 4.1, 28.28], [-4.8, 4.94, 28.55], [-6.62, 6.13, 27.27], [-6.06, 2.94, 27.28], [-3.31, 6.09, 45.16], [-4.1, 2.98, 45.16], [-0.26, 2.98, 44.01], [-1.76, 6.09, 44.01], [-9.74, 6.09, 44.18], [-3.06, 2.98, 44.18], [-10.74, 5.0, 44.19], [-2.06, 4.07, 44.2], [-10.74, 0.96, 44.19], [-2.05, 1.89, 44.2], [-3.92, 2.98, 42.91], [-3.49, 6.09, 42.91], [-0.73, 2.98, 42.05], [-1.29, 6.09, 42.05], [-3.04, 6.09, 40.93], [-9.76, 2.98, 40.93], [-1.68, 2.98, 40.92], [-0.34, 6.09, 40.92], [-2.62, 1.87, 40.92], [-10.18, 0.98, 40.92], [-2.62, 4.1, 40.92], [-10.18, 4.98, 40.92], [-1.27, 6.09, 39.81], [-0.75, 2.98, 39.81], [-3.44, 6.1, 38.93], [-3.96, 2.98, 38.93], [-0.34, 2.98, 37.81], [-1.68, 6.09, 37.81], [-9.77, 6.09, 37.81], [-3.03, 2.98, 37.81], [-10.7, 4.98, 37.81], [-2.1, 4.1, 37.81], [-10.7, 0.99, 37.81], [-2.1, 1.86, 37.81], [-3.97, 2.98, 36.69], [-3.44, 6.09, 36.69], [-0.75, 2.98, 35.81], [-1.27, 6.09, 35.8], [-3.03, 6.09, 34.68], [-9.77, 2.98, 34.68], [-1.68, 2.98, 34.68], [-0.34, 6.09, 34.68], [-2.62, 1.86, 34.68], [-10.18, 0.99, 34.68], [-2.62, 4.1, 34.68], [-10.18, 4.97, 34.68], [-1.27, 6.09, 33.56], [-0.75, 2.98, 33.56], [-3.44, 6.1, 32.68], [-3.96, 2.98, 32.68], [-0.35, 2.98, 31.61], [-1.68, 6.09, 31.56], [-9.75, 6.09, 31.55], [-3.04, 2.98, 31.56], [-10.7, 4.98, 31.56], [-2.09, 4.09, 31.58], [-10.7, 0.99, 31.55], [-2.09, 1.87, 31.57], [-3.98, 2.96, 30.44], [-3.42, 6.09, 30.46], [-0.74, 2.97, 29.63], [-1.24, 6.07, 29.56], [-2.97, 6.06, 28.44], [-9.77, 3.0, 28.58], [-1.66, 2.93, 28.51], [-0.3, 6.12, 28.44], [-2.61, 1.84, 28.47], [-10.14, 1.02, 28.56], [-2.58, 4.05, 28.5], [-10.13, 4.99, 28.44], [-1.1, 6.16, 27.26], [-0.73, 2.88, 27.38]], "largest_force_eV_per_A": 0.04}, "notes_on_the_results": {"warnings": ["The joined cell has rearranged, moving an atom of O in ZrO₂ by 2.2 Å, and another search could end elsewhere.", "The crystals have begun to react or mix, and the values include that. These atoms have lost at least half of their shortest bonds to their own crystal, and are bonded to the other: 2 O of ZrO₂ (from Zr to Ta)."]}, "run_times": ["structure search with the learned potential PET-MAD and D3 (270 atoms): 1,316 s on 16 vCPUs (AMD EPYC).", "r²SCAN+rVV10 potentials and edges of a bulk crystal in our DFT code, 2 runs (3 to 12 atoms): 3 to 7 s each on 16 vCPUs (AMD EPYC).", "HSE06 band edges of a bulk crystal in our DFT code, 2 runs (3 to 12 atoms): 7 to 8 s each on 16 vCPUs (AMD EPYC, Intel Xeon).", "r²SCAN+rVV10 relaxation of a slab in our DFT code, 3 runs (126 to 270 atoms): 136 to 1,597 s each on 16 vCPUs (Intel Xeon).", "r²SCAN+rVV10 single point of a slab in our DFT code, 3 runs (126 to 270 atoms): 74 to 337 s each on 16 vCPUs (Intel Xeon)."]}